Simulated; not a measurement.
{"film": "amorphous Ga–Zn oxide (Ga:Zn = 1:2)", "defect": "one added O", "series": "Added O atoms in amorphous Ga–Zn oxide (Ga:Zn = 1:2), from site to site", "method": "Plane-wave PAW DFT in our DFT code, at the one k-point (¼, ¼, ¼) and at the film's own fixed lattice. r²SCAN found the structures, with the middle of a smooth cutoff at 330 eV in the searches and then at 540 eV. HSE06, DD-PBE0 and HISS are single points at those structures, at 510 eV. DD-PBE0 has 1/ε∞ = 0.302 of exact exchange, by the film's calculated ε∞, and HISS is a double range-separated hybrid. An even number of electrons was relaxed without spin, and then tested for a lower magnetic state in r²SCAN, but in the hybrids only at a peroxide's saddles with a narrow gap. \"HSE06, relaxed\" is no single point, but has each structure converged again in HSE06. At each charge DFT relaxed starting structures about the site. Where a first round of those gave a form of the wanted sort, with an even number of electrons, a learned potential proposed more. The lowest form of that sort was taken, which needn't be the lowest in the cell. Where hops were searched, it then settled, step by step, into any lower minimum that it reaches with its charge kept, either over less than 0.2 eV or, if that minimum is no hop away, by a way no higher than its lowest hop. The film wasn't annealed about it. At −2 the added O is an oxide ion like the rest, and is taken to be the one that is left over when all O are matched to the perfect film's sites by the least movement. At 0 two O are bonded, as a peroxide. The first starts lay within about 3.5 Å of the chosen O, and were followed wherever they relaxed to. The charge −1, which has one hole within 4.2 Å of the added O, was searched from their forms. A single hole counts as trapped if two atoms have at least 0.45 of its spin in r²SCAN, by Hirshfeld's moments. r²SCAN tends to spread a hole, and to distort the film too little about it. It may find none where a hybrid would, and the hybrids' single points may bind one too weakly. That, or a missed form, would make the correlation energy U too low. So a hole was also relaxed in HSE06 directly, with the metals pushed back from one O near the defect, and the spin set there. It began from r²SCAN's lowest minimum, or from the form with no hole, and r²SCAN's starts may include its result. In \"HSE06, relaxed\", levels and comparisons between sites take the lower of the two forms, unless that hole went over 4.2 Å away. Where it's over 0.1 eV the lower, those comparisons leave out the other methods' values that involve this charge, as a film's means always do. They leave out those values in every method where HSE06's hole didn't stay at the defect, and r²SCAN's lies over 0.2 eV above one that spread or went elsewhere. A hop moves the defect by over 1.5 Å, or changes which anions are bonded to each other. It keeps its charge all the way, and in r²SCAN has a barrier back of at least 0.15 eV. Ways on which the charge leaves for a band weren't aimed at, and don't count. An oxide ion often moves by pushing on the next, so any O within 3 Å of it may make that move. But where the spare's own place moves no more than 1.5 Å, it's called a rearrangement, and isn't ranked among the ion's hops. A peroxide's paths were searched without spin, so a lower one on which its two holes part would be missed. A hop's barrier is r²SCAN's highest saddle over the start, with no zero-point energy or correction for images. Where it has several, those within 0.1 eV of that one were tested too, and some lower ones, as where its prefactor is large. So was every saddle at which a peroxide's bond is over 1.6 Å long, or shared with a third O, as the hybrids raise those. Its rate adds the waiting time over any of them that lengthens the wait by a quarter or more in some method. An untested one may still be the slowest. A rate is along that one way, and counts no time in any minimum but the start. A hop's end may fall further. A single hop may be undone, so these aren't the activation energies of diffusion. Climbing-image nudged elastic bands (NEBs) ran towards the likeliest neighbouring minima. A saddle was sought at each hump, and any that converged was relaxed down both sides, until saddles, or NEBs with no hump, joined the two ends, or a few rounds had run. The lowest hops found are given, with each sort of end in turn. Rates are from harmonic transition-state theory with quantum modes and no thermal expansion, times Skodje and Truhlar's tunnelling factor for a parabolic barrier. A prefactor is one saddle's rate divided by exp(−barrier/kT), so it includes the zero-point energy, which the barrier leaves out. Every method's rate has r²SCAN's prefactor, in which any other mode within 15 cm⁻¹ of zero counts as 15. The modes are the whole cell's, at the lower cutoff. Structures and charges are r²SCAN's. A way that was still unjoined after a few rounds of NEBs was dropped, unless those put it under every joined hop, in which case more were run. In, Ga and Zn count as bonded to O, F or N within 2.65, 2.35 and 2.5 Å, and to Cl within 0.35 more. Two anions are bonded within 2.1 Å, or 2.3 with Cl. A metal's count of O leaves out an added O₂. Its bond to O is broken or made if it passes that length by 0.15 Å on both sides.", "film's_making": "The film is modelled by 7 cubic, periodic and stoichiometric cells of 156 atoms, with no surface and no hydrogen of their own. A learned potential cooled each from a melt, at 30 K/ps from 1,900 to 700 K, at no pressure. Most compositions were cooled more slowly, but those like this one then tend to crystallise. 1 more of this film's cells was dropped for beginning to crystallise. r²SCAN relaxed the cells to zero pressure, though a cube keeps a shear stress of about 1 GPa, and aged them: it put a vacancy (neutral, and +2) or a proton at each O, or a hydride beside each metal atom, relaxed, undid that and relaxed again, and kept any form that was over 0.04 eV lower with no O–O or metal–metal bond. A wider search can still find lower ones. A sputtered or ALD film isn't made so, and its structure may differ.", "known_errors": "At 14 sites of seven such defects in two compositions, r²SCAN's search was repeated with about twice the starts and paths. Two, of F and Cl in an O's place, found lower starts and hadn't ended. Of the others' 14 lowest barriers, eight stayed within 0.05 eV, and six fell, by 3 to 23%, so a lower hop is often missed. Converged again in cells four times as large, in r²SCAN at the lower cutoff, 13 barriers moved by 0.06 eV (root mean square; 4% of their mean), and one of them by about 20%. Another, which moves 26 atoms, didn't converge there. At the same structures, 94 r²SCAN barriers, none of them O₂'s, differed in VASP by 0.05 eV (root mean square; 4% of their mean), and the oxide ion's by 9%. Against the RPA at the same structures, 131 barriers of F, Cl, N₂ and the oxide ion differed by 8% in r²SCAN, 4% in HSE06, 5% in DD-PBE0 and 14% in HISS (root mean squares, over their mean of 1.3 eV). But 31 of a peroxide were on average 5% under the RPA's in r²SCAN, and 28% over it in HSE06, 33% in DD-PBE0 and 55% in HISS. These defects' prefactors weren't tested, and nor was the harmonic approximation.", "lab_check": "We know of no measured barrier or rate that is surely this defect's, so these values are unchecked.", "cell": {"atoms": "Ga24 Zn48 O84", "side_Å": 12.67, "film's_density_g/cm³": 5.14}, "site": "cell 5, site 116, an O that was chosen at random, apart from its cell's others", "charges": [{"charge": "−2", "start": {"it_is": "an oxide ion", "its_anions": [{"atom": "O", "its_metals_(and_how_many_O_each_has)": "Zn at 1.83 Å (4 O), Zn at 1.97 Å (4 O), Zn at 2.01 Å (4 O)", "Bader_charge_e": -1.29}]}, "other_charges'_lowest_forms,_with_electrons_at_the_conduction_edge": {"0": {"away_Å": 7.1, "over_this_start,_with_that_move_but_no_barrier_eV": {"r²SCAN": 2.84, "HSE06": 3.31, "DD-PBE0": 4.36, "HISS": 4.22, "HSE06, relaxed": 3.33}}, "−1": {"away_Å": 0.5, "over_this_start,_with_that_move_but_no_barrier_eV": {"r²SCAN": 1.04, "HSE06": 1.81, "DD-PBE0": 2.44, "HISS": 2.43, "HSE06, relaxed": 1.63}}}, "search": "22 relaxations at neighbouring places, 18 NEBs and 20 saddles, some of which may be the same", "hops": [{"hop": "the spare oxide ion moves on", "the_spare's_place_moves,_whichever_O_takes_it,_by_Å": 5.66, "saddles_on_the_way": 1, "film's_change": {"furthest_move": "O by 2.07 Å", "move_over_0.5_Å": "2 O and 1 Zn", "bonds_broken": "3 Zn–O", "bonds_made": "2 Zn–O"}, "saddle": {"its_unstable_mode_moves_most": "O", "moving_O's_metals": "Zn at 1.83 Å (3 O), Zn at 1.83 Å (4 O)", "atoms_within_3.5_Å_of_the_moving_O_xyz": "O 0.00 0.00 0.00; Zn 0.45 -0.60 1.67; Zn 1.26 1.24 -0.46; Ga 0.41 -0.85 -2.54; O 0.10 -2.35 -1.53; O -1.19 -1.30 2.28; O -1.29 0.33 -2.64; Zn -2.67 -0.74 1.15; O 1.44 0.74 -2.59; Zn -0.94 2.16 -2.12; O 0.68 2.94 -1.16; O 3.02 1.26 0.39; Zn -2.82 -0.38 -1.75; O 2.17 -0.49 2.56; O -2.73 1.23 1.61; O -2.91 -1.78 -0.42; Zn 3.32 -0.57 0.90", "imaginary_wavenumber_cm⁻¹": 85}, "end": {"it_is": "an oxide ion", "its_anions": [{"atom": "O", "its_metals_(and_how_many_O_each_has)": "Zn at 1.85 Å (4 O), Zn at 1.88 Å (4 O), Zn at 2.04 Å (4 O)", "Bader_charge_e": -1.27}]}, "end_over_the_start_eV": {"r²SCAN": 0.33, "HSE06": 0.37, "DD-PBE0": 0.4, "HISS": 0.4, "HSE06, relaxed": 0.37}, "barrier_eV": {"r²SCAN": 0.48, "HSE06": 0.53, "DD-PBE0": 0.55, "HISS": 0.56, "HSE06, relaxed": 0.53}, "barrier's_range_across_methods": {"eV": 0.08, "percent_of_their_mean": 15}, "zero-point_change_eV": -0.02, "rates": {"100 °C": {"prefactor_THz": 8.2, "log10_of_the_rate_per_second": {"r²SCAN": 6.4, "HSE06": 5.8, "DD-PBE0": 5.5, "HISS": 5.4, "HSE06, relaxed": 5.8}, "range_in_decades": 1.0}, "250 °C": {"prefactor_THz": 8.1, "log10_of_the_rate_per_second": {"r²SCAN": 8.3, "HSE06": 7.8, "DD-PBE0": 7.6, "HISS": 7.5, "HSE06, relaxed": 7.8}, "range_in_decades": 0.7}, "400 °C": {"prefactor_THz": 8.0, "log10_of_the_rate_per_second": {"r²SCAN": 9.3, "HSE06": 9.0, "DD-PBE0": 8.8, "HISS": 8.7, "HSE06, relaxed": 8.9}, "range_in_decades": 0.6}}}, {"hop": "the spare oxide ion moves on", "the_spare's_place_moves,_whichever_O_takes_it,_by_Å": 6.79, "saddles_on_the_way": 2, "film's_change": {"furthest_move": "O by 1.93 Å", "move_over_0.5_Å": "6 O, 5 Zn and 1 Ga", "bonds_broken": "6 Zn–O", "bonds_made": "1 Ga–O and 4 Zn–O"}, "saddle": {"its_unstable_mode_moves_most": "O", "moving_O's_metals": "Zn at 1.93 Å (3 O), Zn at 2.00 Å (5 O), Zn at 2.12 Å (4 O), Ga at 2.28 Å (5 O)", "atoms_within_3.5_Å_of_the_moving_O_xyz": "O 0.00 0.00 0.00; Zn -0.38 1.82 0.50; Zn 1.39 -0.49 1.35; Zn -1.32 -0.92 1.38; Ga 1.13 0.05 -1.98; Ga -1.55 -0.72 -1.91; O -1.84 -1.84 -0.41; O 1.12 1.80 1.67; O 0.34 -1.69 -2.12; O -0.51 0.71 -2.63; Zn 0.02 -2.79 -0.45; O 1.70 -2.30 0.41; O 0.09 -0.51 2.89; O 1.62 1.99 -1.61; Zn 2.46 1.87 0.17; O -1.37 2.86 -0.64; Zn -0.27 2.60 -2.25; O 2.95 -0.34 -1.79", "imaginary_wavenumber_cm⁻¹": 128}, "end": {"it_is": "an oxide ion", "its_anions": [{"atom": "O", "its_metals_(and_how_many_O_each_has)": "Zn at 1.89 Å (4 O), Ga at 1.92 Å (5 O), Zn at 1.96 Å (3 O), Zn at 2.06 Å (5 O)", "Bader_charge_e": -1.3}]}, "end_over_the_start_eV": {"r²SCAN": 0.6, "HSE06": 0.65, "DD-PBE0": 0.72, "HISS": 0.79, "HSE06, relaxed": 0.65}, "barrier_eV": {"r²SCAN": 0.88, "HSE06": 1.03, "DD-PBE0": 1.16, "HISS": 1.38, "HSE06, relaxed": 1.03}, "barrier's_range_across_methods": {"eV": 0.5, "percent_of_their_mean": 46}, "zero-point_change_eV": -0.11, "rates": {"100 °C": {"prefactor_THz": 220.0, "log10_of_the_rate_per_second": {"r²SCAN": 2.4, "HSE06": 0.4, "DD-PBE0": -1.4, "HISS": -4.4, "HSE06, relaxed": 0.4}, "range_in_decades": 6.8}, "250 °C": {"prefactor_THz": 130.0, "log10_of_the_rate_per_second": {"r²SCAN": 5.6, "HSE06": 4.2, "DD-PBE0": 2.9, "HISS": 0.8, "HSE06, relaxed": 4.2}, "range_in_decades": 4.8}, "400 °C": {"prefactor_THz": 110.0, "log10_of_the_rate_per_second": {"r²SCAN": 7.4, "HSE06": 6.3, "DD-PBE0": 5.3, "HISS": 3.7, "HSE06, relaxed": 6.3}, "range_in_decades": 3.8}}}], "barriers_of_the_other_hops_that_were_found,_in_r²SCAN_at_the_lower_cutoff_eV": [1.03, 1.1, 1.59, 2.18]}, {"charge": "0", "start": {"it_is": "a peroxide ion", "bonds": ["O–O at 1.470 Å"], "its_anions": [{"atom": "O", "its_metals_(and_how_many_O_each_has)": "Zn at 1.96 Å (4 O), Ga at 1.98 Å (5 O)", "Bader_charge_e": -0.71}, {"atom": "O", "its_metals_(and_how_many_O_each_has)": "Ga at 1.89 Å (4 O), Zn at 2.08 Å (5 O)", "Bader_charge_e": -0.69}]}, "other_charges'_lowest_forms,_with_electrons_at_the_conduction_edge": {"−1": {"away_Å": 7.1, "over_this_start,_with_that_move_but_no_barrier_eV": {"r²SCAN": -1.8, "HSE06": -1.51, "DD-PBE0": -1.93, "HISS": -1.79, "HSE06, relaxed": -1.7}}, "−2": {"away_Å": 7.1, "over_this_start,_with_that_move_but_no_barrier_eV": {"r²SCAN": -2.84, "HSE06": -3.31, "DD-PBE0": -4.36, "HISS": -4.22, "HSE06, relaxed": -3.33}}}, "search": "36 relaxations at neighbouring places, 25 NEBs and 24 saddles, some of which may be the same", "hops": [{"hop": "the O–O bond passes to another pair of O", "saddles_on_the_way": 6, "film's_change": {"furthest_move": "O by 2.13 Å", "move_over_0.5_Å": "5 O, 1 Zn and 1 Ga", "bonds_broken": "2 Ga–O and 2 Zn–O", "bonds_made": "2 Ga–O and 1 Zn–O"}, "saddle": {"its_unstable_mode_moves_most": "O", "bonds": ["O–O at 1.935 Å", "O–O at 1.897 Å"], "its_anions": [{"atom": "O", "its_metals_(and_how_many_O_each_has)": "Zn at 1.89 Å (4 O), Zn at 2.07 Å (5 O), Zn at 2.23 Å (5 O)", "Bader_charge_e": -1.01}, {"atom": "O", "its_metals_(and_how_many_O_each_has)": "Ga at 1.86 Å (4 O), Zn at 1.87 Å (3 O)", "Bader_charge_e": -1.02}, {"atom": "O", "its_metals_(and_how_many_O_each_has)": "Ga at 1.88 Å (4 O), Zn at 2.15 Å (5 O), Zn at 2.38 Å (5 O)", "Bader_charge_e": -0.72}], "moving_O's_metals": "Ga at 1.88 Å (4 O), Zn at 2.15 Å (5 O), Zn at 2.38 Å (5 O)", "atoms_within_3.5_Å_of_the_moving_O_xyz": "O 0.00 0.00 0.00; Ga 1.20 -0.64 1.29; O -1.33 -0.67 1.17; O 1.16 0.61 -1.42; Zn -0.96 0.15 -1.92; Zn 0.21 2.28 -0.65; O 1.67 -2.27 0.43; Zn 0.84 -2.48 -1.37; O -0.72 -1.76 -2.41; Ga -3.02 -0.42 0.44; O 2.93 0.15 0.99; O -0.96 2.87 0.79; O -2.90 0.19 -1.29; O 1.27 1.54 2.50; O -0.83 2.14 -2.32; Zn 3.02 0.68 -1.05; Zn -1.33 -2.30 2.07; O 0.86 -1.36 2.98", "imaginary_wavenumber_cm⁻¹": 262}, "end": {"it_is": "a peroxide ion", "bonds": ["O–O at 1.490 Å"], "its_anions": [{"atom": "O", "its_metals_(and_how_many_O_each_has)": "Zn at 1.93 Å (4 O), Zn at 2.45 Å (5 O)", "Bader_charge_e": -0.67}, {"atom": "O", "its_metals_(and_how_many_O_each_has)": "Ga at 1.96 Å (5 O), Zn at 2.08 Å (4 O), Zn at 2.12 Å (5 O)", "Bader_charge_e": -0.76}]}, "end_over_the_start_eV": {"r²SCAN": -0.02, "HSE06": 0.03, "DD-PBE0": 0.03, "HISS": 0.0}, "barrier_eV": {"r²SCAN": 0.95, "HSE06": 1.44, "DD-PBE0": 1.59, "HISS": 1.82, "HSE06, relaxed": 1.43}, "barrier's_range_across_methods": {"eV": 0.87, "percent_of_their_mean": 60}, "zero-point_change_eV": -0.05, "rates": {"100 °C": {"prefactor_THz": 55.0, "log10_of_the_rate_per_second": {"r²SCAN": 0.9, "HSE06": -5.7, "DD-PBE0": -7.7, "HISS": -10.8, "HSE06, relaxed": -5.5}, "range_in_decades": 11.7}, "250 °C": {"prefactor_THz": 44.0, "log10_of_the_rate_per_second": {"r²SCAN": 4.5, "HSE06": -0.2, "DD-PBE0": -1.7, "HISS": -3.9, "HSE06, relaxed": -0.1}, "range_in_decades": 8.4}, "400 °C": {"prefactor_THz": 40.0, "log10_of_the_rate_per_second": {"r²SCAN": 6.5, "HSE06": 2.8, "DD-PBE0": 1.7, "HISS": 0.0, "HSE06, relaxed": 2.9}, "range_in_decades": 6.5}}, "notes": ["At the end, relaxing in HSE06 led to another structure, with a move of 0.8 Å, so that has no value."]}], "barriers_of_the_other_hops_that_were_found,_in_r²SCAN_at_the_lower_cutoff_eV": [1.03, 1.16, 1.28, 1.61, 1.74, 1.9], "notes": ["In r²SCAN, HSE06, DD-PBE0, HISS and relaxed HSE06, another charge's lowest form lies under the top of every hop that was found, so it may sooner change its charge in a film that has free electrons. Doing so in place may take more."]}], "note_on_the_runs": "A run of rough relaxations has up to four, with the time of all and the steps of the longest.", "run_times": ["rough r²SCAN relaxations of a search, in our DFT code, 15 runs (157 atoms): 219 to 740 s each on 4 vCPUs (AMD EPYC, Intel Xeon).", "rough r²SCAN bands, with their saddles and descents, in our DFT code, 43 runs (157 atoms): 126 to 4,866 s each on 4 vCPUs (AMD EPYC, AMD EPYC 9755, Intel Xeon).", "r²SCAN saddle search and single point, in our DFT code, 3 runs (157 atoms): 249 to 369 s each on 8 vCPUs (Intel Xeon, Intel Xeon 6975P-C).", "single points in HSE06, DD-PBE0, HISS, with the search for lower states, in our DFT code, 6 runs (157 atoms): 36 to 55 s each on one H100.", "HSE06 saddle search and single point, in our DFT code, 3 runs (157 atoms): 25 to 29 s each on one H100.", "r²SCAN relaxation and single point, in our DFT code, 3 runs (157 atoms): 235 to 394 s each on 8 vCPUs (Intel Xeon).", "HSE06 relaxation and single point, in our DFT code, 3 runs (157 atoms): 20 to 22 s each on one H100.", "the whole cell's rough r²SCAN force constants, by finite differences, in our DFT code, 5 runs (157 atoms): 149 to 185 s each on one H100."]}